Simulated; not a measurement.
{"reaction": "Ru(CH2CHCHCH2)(CO)2 + SiH2Cl2 → RuH(CH2CHCHCH2)(SiHCl2)(CO)2", "what": "Oxidative addition in the gas: the metal inserts into the Si–H bond of SiH2Cl2.", "abbreviations": {"CH2CHCHCH2": "butadiene"}, "about": "One reaction of two uncharged molecules in the gas. The first is a precursor for atomic layer or chemical vapour deposition, a fragment of one or the product of its earlier exchanges, and the other a co-reactant, etchant, by-product or radical that it may meet. Such reactions run where doses overlap, and are only analogues of those on a surface. The reaction was listed by rule, so the same pair may react faster in another way, and its molecules may never have been made. Each is taken as a monomer, though some, such as BH3 and many of Al's, dimerise. Formulas show which atoms are joined, and no multiple bonds.", "method": {"program": "PySCF 2.15.1, in Gaussian basis sets with density fitting. Elements beyond Kr have scalar-relativistic core potentials, and lighter ones no relativity.", "search": "The learned potential OrbMol-v2 searched each molecule's shapes, conformers and spins. It sought the path from random guesses with the bonds half made, and by drawing the free molecules together, and followed each saddle down on both sides. Isomers of one complex are taken to interconvert freely.", "structures": "The lowest few forms of each molecule and the lowest path's saddles were relaxed in ωB97X-D3(BJ), in def2-TZVP with def2-SVP on C and H. So were that path's intermediates, and the reactants' complex and the deepest one where the potential binds them by over 34 kJ/mol, in one whole spin. That functional also gave the harmonic vibrations (by finite differences), the dipoles, the Mayer bond orders and the Hirshfeld charges, whose free atoms are spherical, spin-restricted Hartree–Fock ones.", "energies": "Single points on those structures in def2-TZVPD, with no counterpoise correction. ωB97M-V is the main method, and each molecule has the spin that is lowest in it. Open shells are unrestricted, and so is a singlet saddle, pair's complex or molecule with a partly filled d shell, where ωB97X-D3(BJ) finds that lower. Those states were tested for stability only in that functional, from which the others start. The d⁰ molecules of Cr, Ru and Os were tested too, unless a doubt says otherwise, but are taken as open shells only where all four functionals prefer that by 8 kJ/mol or more, since exact exchange favours it. Other singlet molecules are restricted and untested. r²SCAN has no exact exchange, and usually puts barriers too low. Spin–orbit coupling is left out, but for the levels of free O, OH and halogen atoms, which are from separate first-order PBE0 runs in our DFT code.", "thermal_terms": "Ideal gases at 1 bar, of rigid rotors with unscaled harmonic vibrations, each in one conformer. The entropy of modes under about 100 cm⁻¹ is damped by Grimme's formula. All the methods share these terms.", "rates": "Transition-state theory from the free reactants over each saddle, with Eckart's tunnelling. That is in series with their meeting, as hard spheres 5 Å across, and with the products' parting, by detailed balance with such a meeting (or for a single product, with its falling apart at kT/h). They're forward rates, in the limit of high pressure, with any complex in a steady state. An error of 10 kJ/mol changes one eightfold at 300 °C. The shared entropies' error can be tenfold too, and isn't in the spread."}, "known_errors": ["Against measurements on small molecules, ωB97M-V missed three of our five marks. Its reaction enthalpies are off by 7 kJ/mol on average (8%) in 27 cases with no transition metal, which passed, and by 20 (24%) in 14 with one, which missed. Its 16 rates of abstraction are off threefold on average, which passed. Its 12 other rates are off twentyfold, and their changes between like cases by 106%, which missed. The worst are its only two of transition metals: Ti(NMe2)4 with NH3 is ten million times too slow, for no known reason, and Fe(CO)4 with H2, which changes spin, 20,000 times too fast. Its 20 activation energies are off by 7 kJ/mol (42%), which missed. In that order CCSD(T), which lacks that Ti case, is off by 6%, 16%, elevenfold, eightfold and 21%. Four more cases have no calculated rate. Nearly all the rates are of silanes and germanes, and none is of Mo, W, Ru, Rh or Ir, nor of an exchange between centres, a silylation, an addition to an oxo or a transfer of O.", "DFT refines only the potential's lowest saddle for a stage, unless that fails. "], "molecules": {"Ru(CH2CHCHCH2)(CO)2": {"spin": "singlet", "charges_e": ["Ru +0.31"], "dipole_D": 2.43, "symmetry_number": 1}, "SiH2Cl2": {"spin": "singlet", "reacting_bonds": ["Si–H 1.47 Å, order 0.94"], "charges_e": ["Si +0.35"], "dipole_D": 1.23, "symmetry_number": 2}, "RuH(CH2CHCHCH2)(SiHCl2)(CO)2": {"search": "This form is from a further search, which made its ligands change places. It's 13 kJ/mol under the first search's in ωB97M-V, from which the path was sought.", "spin": "singlet", "reacting_bonds": ["Ru–Si 2.35 Å, order 0.80", "Ru–H 1.63 Å, order 0.62"], "charges_e": ["Ru +0.25"], "dipole_D": 3.83, "symmetry_number": 1}}, "the_parted_bond_in_the_product": "Si–H 1.96 Å, order 0.28", "reaction_enthalpy_at_298_K_kJ_mol": {"ωB97M-V": -139.9, "PW6B95-D3(BJ)": -126.2, "PBE0-D3(BJ)": -136.6, "r²SCAN-D4": -128.3, "range": "13.7 kJ/mol, 10% of their mean size", "signs": "agree"}, "of_which_zero_point_kJ_mol": 6.1, "reaction_entropy_at_298_K_J_mol_K": -187.1, "ωB97M-V_reaction_free_energy_at_1_bar_kJ_mol": {"100 °C": -69.5, "200 °C": -50.1, "300 °C": -30.8, "400 °C": -11.6}, "doubts": ["A single product has to lose its energy in collisions, so at a reactor's low pressure the rate can be far lower, or the product may fall apart in another way.", "Some of these results are doubtful; see the notes after them."], "notes_on_the_results": {"doubts": ["In ωB97X-D3(BJ) RuH(CH2CHCHCH2)(SiHCl2)(CO)2 has a singlet form at least 54 kJ/mol lower, in which a new C–H bond has formed, so it may not last.", "Only one of the two searches found the lowest saddle, and it found no other near it. So this pair's saddles are easily missed, and a far lower one may exist.", "In the product the parted bond is only 0.49 Å longer than it was, so some of it remains, as a bridge or as in a σ complex."]}, "run_times": ["search over shapes, conformers and spins, with the learned potential OrbMol-v2, 3 runs (5 to 20 atoms): 13 to 244 s each on 4 vCPUs (AMD EPYC, Intel Xeon).", "ωB97X-D3(BJ) relaxations and vibrations, and single points in four functionals, in PySCF (15 atoms): 1,144 s on 8 vCPUs (AMD EPYC).", "ωB97X-D3(BJ) relaxations and vibrations, and single points in four functionals, in PySCF (5 atoms): 66 s on 4 vCPUs (AMD EPYC).", "ωB97X-D3(BJ) relaxations and vibrations, and single points in four functionals, in PySCF, 2 runs (20 atoms): 4,144 to 4,267 s each on 16 vCPUs (AMD EPYC).", "search for a reaction's path, with the learned potential OrbMol-v2, 2 runs (20 atoms): 526 to 2,604 s each on 16 vCPUs (AMD EPYC, Intel Xeon).", "ωB97X-D3(BJ) relaxation of a complex, its vibrations, and single points in four functionals, in PySCF, 3 runs (20 atoms): 2,386 to 3,495 s each on 16 vCPUs (AMD EPYC).", "ωB97X-D3(BJ) single points along a path, in PySCF (20 atoms): 1,099 s on 16 vCPUs (AMD EPYC).", "ωB97X-D3(BJ) saddle search and vibrations, and single points in four functionals, in PySCF (20 atoms): 2,945 s on 16 vCPUs (Intel Xeon).", "search for forms with the ligands in other places, with the learned potential OrbMol-v2 (20 atoms): 60 s on 4 vCPUs (Intel Xeon)."]}